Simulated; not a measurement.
{"reaction": "PtCl2(CO)2 + CH3C(O)OH → Pt(CH3C(O)O)Cl(CO)2 + HCl", "what": "Protolysis in the gas: the CH3C(O)O of CH3C(O)OH takes the place of Cl on Pt, and that leaves with its H.", "abbreviations": {"CH3C(O)O": "acetate"}, "about": "One reaction of two uncharged molecules in the gas. The first is a precursor for atomic layer or chemical vapour deposition, a fragment of one or the product of its earlier exchanges, and the other a co-reactant, etchant, by-product or radical that it may meet. Such reactions run where doses overlap, and are only analogues of those on a surface. The reaction was listed by rule, so the same pair may react faster in another way, and its molecules may never have been made. Each is taken as a monomer, though some, such as BH3 and many of Al's, dimerise. Formulas show which atoms are joined, and no multiple bonds.", "method": {"program": "PySCF 2.15.1, in Gaussian basis sets with density fitting. Elements beyond Kr have scalar-relativistic core potentials, and lighter ones no relativity.", "search": "The learned potential OrbMol-v2 searched each molecule's shapes, conformers and spins. It sought the path from random guesses with the bonds half made, and by drawing the free molecules together, and followed each saddle down on both sides. Isomers of one complex are taken to interconvert freely.", "structures": "The lowest few forms of each molecule and the lowest path's saddles were relaxed in ωB97X-D3(BJ), in def2-TZVP with def2-SVP on C and H. So were that path's intermediates, and the reactants' complex and the deepest one where the potential binds them by over 34 kJ/mol, in one whole spin. That functional also gave the harmonic vibrations (by finite differences), the dipoles, the Mayer bond orders and the Hirshfeld charges, whose free atoms are spherical, spin-restricted Hartree–Fock ones.", "energies": "Single points on those structures in def2-TZVPD, with no counterpoise correction. ωB97M-V is the main method, and each molecule has the spin that is lowest in it. Open shells are unrestricted, and so is a singlet saddle, pair's complex or molecule with a partly filled d shell, where ωB97X-D3(BJ) finds that lower. Those states were tested for stability only in that functional, from which the others start. The d⁰ molecules of Cr, Ru and Os were tested too, unless a doubt says otherwise, but are taken as open shells only where all four functionals prefer that by 8 kJ/mol or more, since exact exchange favours it. Other singlet molecules are restricted and untested. r²SCAN has no exact exchange, and usually puts barriers too low. Spin–orbit coupling is left out, but for the levels of free O, OH and halogen atoms, which are from separate first-order PBE0 runs in our DFT code.", "CCSD(T)": "On restricted Hartree–Fock orbitals with a frozen core, in def2-TZVPP, plus MP2's change on going to def2-QZVPP. It isn't extrapolated to a complete basis. Transition metals' outer s and p shells, and the d shells of Ga to Br and In to I, are correlated in these valence bases with no counterpoise correction, which overbinds their saddles and complexes (by up to 26 kJ/mol, or 39%, in a few tests in MP2).", "thermal_terms": "Ideal gases at 1 bar, of rigid rotors with unscaled harmonic vibrations, each in one conformer. The entropy of modes under about 100 cm⁻¹ is damped by Grimme's formula. All the methods share these terms.", "rates": "Transition-state theory from the free reactants over each saddle, with Eckart's tunnelling. That is in series with their meeting, as hard spheres 5 Å across, and with the products' parting, by detailed balance with such a meeting (or for a single product, with its falling apart at kT/h). They're forward rates, in the limit of high pressure, with any complex in a steady state. An error of 10 kJ/mol changes one eightfold at 300 °C. The shared entropies' error can be tenfold too, and isn't in the spread."}, "known_errors": ["Against measurements on small molecules, ωB97M-V missed three of our five marks. Its reaction enthalpies are off by 7 kJ/mol on average (8%) in 27 cases with no transition metal, which passed, and by 20 (24%) in 14 with one, which missed. Its 16 rates of abstraction are off threefold on average, which passed. Its 12 other rates are off twentyfold, and their changes between like cases by 106%, which missed. The worst are its only two of transition metals: Ti(NMe2)4 with NH3 is ten million times too slow, for no known reason, and Fe(CO)4 with H2, which changes spin, 20,000 times too fast. Its 20 activation energies are off by 7 kJ/mol (42%), which missed. In that order CCSD(T), which lacks that Ti case, is off by 6%, 16%, elevenfold, eightfold and 21%. Four more cases have no calculated rate. Nearly all the rates are of silanes and germanes, and none is of Mo, W, Ru, Rh or Ir, nor of an exchange between centres, a silylation, an addition to an oxo or a transfer of O.", "In 47 random cases with a rate, most of them small, a separate search from other random starts gave one over ten times higher in 1 (2%), by 300,000 times, and over ten times lower in 2.", "DFT refines only the potential's lowest saddle for a stage, unless that fails. "], "molecules": {"PtCl2(CO)2": {"spin": "singlet", "reacting_bonds": ["Pt–Cl 2.28 Å, order 0.81"], "charges_e": ["Pt +0.33"], "dipole_D": 5.68, "symmetry_number": 2}, "CH3C(O)OH": {"spin": "singlet", "reacting_bonds": ["H–O 0.97 Å, order 0.95"], "dipole_D": 1.77, "symmetry_number": 1}, "Pt(CH3C(O)O)Cl(CO)2": {"spin": "singlet", "reacting_bonds": ["Pt–O 2.02 Å, order 0.56; summed over that group's 2 donor atoms, 0.59"], "charges_e": ["Pt +0.32"], "dipole_D": 3.79, "symmetry_number": 1}, "HCl": {"spin": "singlet", "reacting_bonds": ["H–Cl 1.28 Å, order 0.99"], "dipole_D": 1.26, "symmetry_number": 1}}, "reaction_enthalpy_at_298_K_kJ_mol": {"ωB97M-V": 57.4, "PW6B95-D3(BJ)": 64.3, "PBE0-D3(BJ)": 68.7, "r²SCAN-D4": 66.8, "CCSD(T)": 63.1, "range": "11.3 kJ/mol, 18% of their mean size", "signs": "agree"}, "of_which_zero_point_kJ_mol": -13.1, "reaction_entropy_at_298_K_J_mol_K": -21.5, "ωB97M-V_reaction_free_energy_at_1_bar_kJ_mol": {"100 °C": 65.9, "200 °C": 68.6, "300 °C": 71.3, "400 °C": 74.0}, "paths": [{"whole_spin": "singlet", "tries": 192, "path": "The lowest found. A lower one may exist.", "stages": [{"saddle_between": "the reactants' complex and an intermediate that of the reacting bonds has only the old H–O and the new Pt–O, by descents on the potential, whose saddle is like this one", "imaginary_mode_cm-1": "62i", "enthalpy_over_the_free_reactants_at_298_K_kJ_mol": {"ωB97M-V": 28.1, "PBE0-D3(BJ)": 27.4, "r²SCAN-D4": 18.2, "CCSD(T)": 29.9, "range": "11.7 kJ/mol, 45% of their mean size", "signs": "agree"}, "of_which_zero_point_kJ_mol": 0.7, "entropy_at_298_K_J_mol_K": -180.4, "parting": ["Pt–Cl 2.68 Å, order 0.36", "H–O 1.03 Å, order 0.76"], "forming": ["Pt–O 2.14 Å, order 0.34", "H–Cl 1.84 Å, order 0.27"], "charge_on_the_first_reactants_atoms_e": -0.07, "structure_Å": "Pt 0.00 0.00 0.00; C -1.86 -0.46 -0.08; O -2.96 -0.73 -0.08; C -0.02 1.17 -1.45; O -0.01 1.90 -2.31; Cl 2.23 0.50 0.18; Cl -0.80 0.93 2.39; C 1.72 -3.28 2.38; H 2.76 -3.14 2.06; H 1.71 -3.54 3.44; H 1.27 -4.08 1.77; C 1.00 -1.99 2.14; O 0.41 -1.82 1.05; O 1.06 -1.13 3.09; H 0.47 -0.30 2.89"}, {"saddle_between": "an intermediate that of the reacting bonds has only the old H–O and the new Pt–O and the products' complex, by descents on the potential, whose saddle is like this one", "imaginary_mode_cm-1": "534i", "enthalpy_over_the_free_reactants_at_298_K_kJ_mol": {"ωB97M-V": 16.2, "PW6B95-D3(BJ)": 23.7, "PBE0-D3(BJ)": 13.7, "r²SCAN-D4": 4.6, "CCSD(T)": 18.8, "range": "19.1 kJ/mol, 124% of their mean size", "signs": "agree"}, "of_which_zero_point_kJ_mol": -11.9, "entropy_at_298_K_J_mol_K": -173.0, "parting": ["Pt–Cl 3.10 Å, order 0.20", "H–O 1.24 Å, order 0.41"], "forming": ["Pt–O 2.02 Å, order 0.50; summed over that group's 2 donor atoms, 0.53", "H–Cl 1.53 Å, order 0.57"], "charge_on_the_first_reactants_atoms_e": 0.02, "structure_Å": "Pt 0.00 0.00 0.00; C -1.91 -0.20 -0.22; O -3.02 -0.31 -0.32; C 0.37 0.28 -1.82; O 0.63 0.43 -2.91; Cl -0.69 -3.00 -0.32; Cl 2.24 0.19 0.36; C 0.31 -1.01 4.14; H 1.34 -0.65 4.27; H 0.19 -1.95 4.69; H -0.37 -0.24 4.52; C 0.09 -1.23 2.67; O -0.24 -0.18 2.00; O 0.25 -2.38 2.20; H -0.13 -2.64 1.05"}], "lowest_complexes_found": [{"what": "the reactants' complex", "enthalpy_over_the_free_reactants_at_298_K_kJ_mol": {"ωB97M-V": -39.2, "PW6B95-D3(BJ)": -34.2, "PBE0-D3(BJ)": -36.9, "r²SCAN-D4": -35.8, "range": "5.0 kJ/mol, 14% of their mean size", "signs": "agree"}, "entropy_at_298_K_J_mol_K": -147.4, "parting": ["Pt–Cl 2.30 Å, order 0.73", "H–O 0.98 Å, order 0.91"], "forming": ["Pt–O 3.20 Å, order 0.04", "H–Cl 2.25 Å, order 0.10"], "charge_on_the_first_reactants_atoms_e": 0.04}, {"what": "an intermediate that of the reacting bonds has only the old H–O and the new Pt–O", "enthalpy_over_the_free_reactants_at_298_K_kJ_mol": {"ωB97M-V": 21.6, "PW6B95-D3(BJ)": 29.5, "PBE0-D3(BJ)": 20.9, "r²SCAN-D4": 13.6, "range": "15.9 kJ/mol, 74% of their mean size", "signs": "agree"}, "entropy_at_298_K_J_mol_K": -167.2, "parting": ["Pt–Cl 3.01 Å, order 0.23", "H–O 1.08 Å, order 0.65"], "forming": ["Pt–O 2.05 Å, order 0.45", "H–Cl 1.73 Å, order 0.37"], "charge_on_the_first_reactants_atoms_e": -0.08}]}], "rates": {"°C": [100, 200, 300, 400], "log10_rate_constant_cm3_per_molecule_and_s": {"ωB97M-V": [-19.9, -18.9, -18.3, -17.8], "PBE0-D3(BJ)": [-20.4, -18.9, -18.2, -17.8], "r²SCAN-D4": [-20.0, -18.2, -17.5, -17.1], "CCSD(T)": [-20.2, -19.1, -18.5, -18.0], "range": [0.5, 0.9, 1.0, 0.9]}, "ωB97M-V_log10_chance_per_collision": [-10.4, -9.5, -8.9, -8.5], "ωB97M-V_limited_at_300_°C_by": "a saddle", "ωB97M-V_tunnelling_factor_at_the_highest_saddle": [1.0, 1.0, 1.0, 1.0]}, "doubts": ["Some of these results are doubtful; see the notes after them."], "notes_on_the_results": {"doubts": ["In ωB97X-D3(BJ) Pt(CH3C(O)O)Cl(CO)2 has a singlet form at least 37 kJ/mol lower, in which a new O–C bond has formed, so it may not last.", "The singlet saddle didn't converge in PW6B95-D3(BJ)."]}, "run_times": ["search over shapes, conformers and spins, with the learned potential OrbMol-v2, 4 runs (2 to 13 atoms): 10 to 54 s each on 4 vCPUs (AMD EPYC, Intel Xeon).", "ωB97X-D3(BJ) relaxations and vibrations, and single points in four functionals, in PySCF (7 atoms): 2,332 s on 16 vCPUs (AMD EPYC).", "ωB97X-D3(BJ) relaxations and vibrations, and single points in four functionals, in PySCF, 2 runs (2 to 8 atoms): 8 to 142 s each on 4 vCPUs (AMD EPYC).", "ωB97X-D3(BJ) relaxations and vibrations, and single points in four functionals, in PySCF (13 atoms): 3,082 s on 8 vCPUs (AMD EPYC).", "search for a reaction's path, with the learned potential OrbMol-v2, 3 runs (15 atoms): 246 to 474 s each on 16 vCPUs (AMD EPYC, Intel Xeon).", "ωB97X-D3(BJ) saddle search and vibrations, and single points in four functionals, in PySCF, 2 runs (15 atoms): 1,007 to 2,260 s each on 16 vCPUs (AMD EPYC).", "ωB97X-D3(BJ) relaxation of a complex, its vibrations, and single points in four functionals, in PySCF, 2 runs (15 atoms): 2,013 to 2,495 s each on 16 vCPUs (AMD EPYC).", "CCSD(T) in a triple-zeta basis, and MP2 in that and a quadruple-zeta one, in PySCF, 3 runs (13 to 15 atoms): 3,904 to 11,201 s each on 32 vCPUs (AMD EPYC).", "CCSD(T) in a triple-zeta basis, and MP2 in that and a quadruple-zeta one, in PySCF (7 atoms): 822 s on 16 vCPUs (AMD EPYC).", "CCSD(T) in a triple-zeta basis, and MP2 in that and a quadruple-zeta one, in PySCF (8 atoms): 94 s on 8 vCPUs (AMD EPYC).", "CCSD(T) in a triple-zeta basis, and MP2 in that and a quadruple-zeta one, in PySCF (2 atoms): 4 s on 4 vCPUs (AMD EPYC)."]}